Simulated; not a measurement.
{"subject": "a clean grain boundary", "material": "WC (WC type)", "boundary": "(32-51) twin boundary", "method": "Plane-wave PAW DFT in our DFT code, at 0 K, without vibrations or spin–orbit coupling. The cell is a periodic bicrystal of 84 atoms, with two equivalent boundaries about 12 Å apart. r²SCAN relaxed its atoms (to 0.01 eV/Å, from a shaken start in place of the program's test for saddles) and its third vector, with the other two held at r²SCAN's bulk lattice. The boundary's energy is the bicrystal's excess over the perfect crystal, on the same k-points in the plane. The work of separation is the energy to part one boundary into two faces in the same repeat, so it has no plastic work and no larger reconstruction. The faces are as the cut leaves them, and may keep part of the boundary. r²SCAN relaxed the faces on a coarser mesh, and their energy is on the bicrystal's. The values in PBEsol and RPBE are single points on r²SCAN's structures, scaled evenly to each method's own bulk volume. The bicrystal's mesh has 92 k-points, a Gaussian smearing of 0.15 eV is extrapolated to none, and the smooth cutoff's middle is 450 eV in r²SCAN, 450 eV in PBEsol and 450 eV in RPBE. The search for lower electronic states was on for these energies.", "search": "Potentials only proposed the structures. 2,744 trials, many with annealing, varied the grains' slide and the boundary's number of atoms, in repeats of up to 2 coincidence cells, at the crystal's own composition. Most ran on the learned potential NEP89, and the learned potential PET-MAD ranked the best. The first two searches, which were independent, did not end on the same energy. r²SCAN relaxed 4 candidates, and this is the lowest that ended soundly, or the simplest within 0.003 J/m² plus 0.7% of it. The cut is the weakest that the potential found among 73 flat and wavy ones.", "lab_check": "Our energies of conducting compounds' boundaries have no lab check, as we found no usable measurement.", "our_tests": "These are of samples from all our crystals. Of 62 boundaries searched again, about three times as long and from other seeds, 4 fell by 3 to 5% in energy and no other by over 1%. In 30, grains 1.7 times as thick changed the energy by 1.3% on average (at most 6.5%), and the excess volume by 0.03 Å (10% of its mean). Relaxing 13 again, with no symmetry and the program's own tolerances and test for saddles, left 12 within 0.5%, while one grain of the other transformed. On six, VASP's r²SCAN was within 3% of our DFT code's in the work of separation, and in the energy within 4%, or 0.003 J/m² for a twin of 0.02.", "doubts": ["Its work of separation is an upper bound, as a larger repeat or a further search may find a weaker cut.", "Some of these results are doubtful; see the notes after them."], "geometry": {"relation": "The upper grain is the lower one turned by 180° about the boundary's normal.", "disorientation_deg": 52, "lower_grain's_directions": {"x": "[1-10-1]"}, "r²SCAN_lattice_constants_A": [2.913, 2.913, 2.836], "in_series": ["twins by 180° about the boundary's normal"]}, "boundary_energy_J_m2": {"r²SCAN": 4.222, "PBEsol": 4.293, "RPBE": 3.864}, "work_of_separation_J_m2": {"r²SCAN": 4.31, "PBEsol": 4.58, "RPBE": 3.58}, "agreement": "The methods agree on the sign of the boundary's energy, and span 10% of r²SCAN's value. The methods agree on the sign of the work of separation, and span 23% of r²SCAN's value.", "r²SCAN_plain_faces": {"about": "r²SCAN relaxed the perfect crystal's slab, 14 Å thick or more and in its smallest repeat, at the flat cut on this plane that the potential found weakest. Where the grains' planes differ, it's the mean of their two slabs. The work to those faces is the work of that cleaving less the boundary's energy.", "work_of_cleaving_the_perfect_crystal_J_m2": 8.55, "work_of_separation_to_those_faces_J_m2": 4.33}, "r²SCAN_form": {"about": "A bond joins unlike atoms within 2.75 Å, so any between like atoms go uncounted. An atom is disturbed if its nearest shells, of twelve or more atoms, lie, as a root mean square, over a tenth of the shortest bond from their places in either grain. A hole's radius is the distance from its middle to the nearest nucleus. Counts are for one boundary.", "excess_volume_A3_per_A2": 0.4, "repeat_in_coincidence_cells": 1, "repeat's_area_A2": 36.7, "the_boundary's_plane_is": "no mirror or glide plane", "disturbed_atoms_per_nm2": 54.4, "net_bonds_missing_per_nm2": 19.1, "bonds_cut_in_separation_per_nm2": 10.9, "shortest_distances_A": {"bicrystal": {"C–C": 2.59, "C–W": 1.99, "W–W": 2.68}, "bulk": {"C–C": 2.84, "C–W": 2.2, "W–W": 2.84}}, "roomiest_hole's_radius_A": {"bicrystal": 2.02, "bulk": 1.82}}, "r²SCAN_sites": {"about": "The 12 most disturbed of the boundary's unlike sites, and then the bulk's.", "columns": ["element", "height_over_the_boundary_A", "in_each_repeat", "bonds", "shortest_bond_A", "mean_bond_A", "voronoi_volume_A3", "bader_charge_e"], "rows": [["C", -0.18, 1, 4, 2.07, 2.18, 13.4, -1.27], ["W", -0.65, 1, 4, 2.09, 2.15, 12.3, 1.08], ["C", -0.98, 1, 5, 1.99, 2.07, 9.7, -1.49], ["W", 0.55, 1, 4, 1.99, 2.11, 12.0, 1.18], ["C", 0.97, 1, 5, 2.09, 2.17, 10.8, -1.33], ["W", -1.04, 1, 6, 2.09, 2.2, 11.1, 1.52], ["W", 0.82, 1, 5, 2.09, 2.23, 12.8, 1.43], ["C", -1.24, 1, 5, 2.14, 2.2, 11.9, -1.39], ["C", 1.51, 1, 5, 2.07, 2.15, 11.9, -1.44], ["W", 1.61, 1, 5, 2.07, 2.14, 10.8, 1.34], ["C", -1.84, 1, 5, 2.12, 2.18, 11.2, -1.42], ["C", 2.0, 1, 6, 2.16, 2.2, 10.3, -1.47], ["W", "bulk", null, 6, 2.2, 2.2, 10.4, 1.49], ["C", "bulk", null, 6, 2.2, 2.2, 10.4, -1.49]]}, "r²SCAN_other_forms": [{"repeat_in_coincidence_cells": 1, "boundary_energy_J_m2": 4.316, "excess_volume_A3_per_A2": 0.24}, {"repeat_in_coincidence_cells": 2, "boundary_energy_J_m2": 4.332, "excess_volume_A3_per_A2": 0.27}], "r²SCAN_structure": {"about": "The relaxed bicrystal, in Cartesian Å. One boundary lies at z = 12.30, and the other at about 0.", "cell": [[5.787, 0.0, 0.0], [0.58, 6.349, 0.0], [0.0, 0.0, 24.607]], "atoms": ["W 4.75 5.13 0.55", "W 3.43 2.61 0.82", "C 5.46 3.09 0.97", "C 4.01 0.61 1.51", "W 1.96 0.17 1.61", "C 3.28 4.48 2.00", "W 1.15 4.09 2.08", "C 1.92 2.13 2.54", "W 5.53 1.71 2.63", "C 1.11 6.04 3.13", "W 4.73 5.66 3.27", "C 5.51 3.63 3.71", "W 3.34 3.24 3.80", "C 4.13 1.25 4.27", "W 1.96 0.84 4.38", "C 3.31 5.17 4.85", "W 1.15 4.78 4.93", "C 1.92 2.78 5.41", "W 5.55 2.37 5.50", "C 0.53 0.36 5.97", "W 4.74 6.31 6.07", "C 5.51 4.31 6.54", "W 3.35 3.91 6.64", "C 4.12 1.91 7.11", "W 1.96 1.50 7.19", "C 3.31 5.84 7.68", "W 1.15 5.44 7.76", "C 1.93 3.45 8.24", "W 5.55 3.04 8.34", "C 0.53 1.03 8.78", "W 4.15 0.64 8.89", "C 5.50 4.95 9.38", "W 3.35 4.58 9.52", "C 4.13 2.61 9.95", "W 1.94 2.18 10.01", "C 2.68 0.24 10.46", "W 1.13 6.06 10.54", "C 1.94 4.13 11.07", "W 5.60 3.66 11.26", "C 0.41 1.63 11.32", "W 4.18 1.23 11.65", "C 5.21 5.52 12.12", "W 1.62 1.22 12.85", "W 2.93 3.73 13.12", "C 0.90 3.26 13.27", "C 2.36 5.74 13.81", "W 4.41 6.18 13.91", "C 3.09 1.87 14.31", "W 5.21 2.25 14.39", "C 4.45 4.22 14.84", "W 0.84 4.64 14.93", "C 5.26 0.31 15.44", "W 1.63 0.69 15.57", "C 0.86 2.72 16.02", "W 3.02 3.11 16.10", "C 2.24 5.10 16.57", "W 4.41 5.51 16.68", "C 3.06 1.17 17.15", "W 5.22 1.57 17.24", "C 4.45 3.57 17.71", "W 0.82 3.98 17.80", "C 5.84 5.99 18.27", "W 1.63 0.03 18.38", "C 0.86 2.04 18.84", "W 3.02 2.44 18.94", "C 2.25 4.44 19.41", "W 4.41 4.85 19.50", "C 3.06 0.51 19.98", "W 5.22 0.91 20.07", "C 4.43 2.90 20.55", "W 0.82 3.31 20.64", "C 5.84 5.32 21.08", "W 2.22 5.71 21.19", "C 0.87 1.40 21.68", "W 3.02 1.76 21.82", "C 2.24 3.74 22.25", "W 4.43 4.17 22.31", "C 3.69 6.11 22.76", "W 5.23 0.29 22.85", "C 4.42 2.22 23.37", "W 0.76 2.69 23.57", "C 5.95 4.72 23.62", "W 2.19 5.12 23.95", "C 1.16 0.83 24.42"]}, "notes_on_the_results": {"doubts": ["Few or none of the search's random starts led straight to this form, so a lower one may well exist.", "On the final mesh the cleaved cell has a force of 0.3 eV/Å left.", "In r²SCAN the cleaved cell is spin-polarised."]}, "run_times": ["search for the boundary's low forms, on the learned potential NEP89 (in LAMMPS) and the learned potential PET-MAD, 4 runs: 957 to 1,283 s each on 16 vCPUs (AMD EPYC).", "r²SCAN relaxation of the bulk, in our DFT code (2 atoms): 23 s on 16 vCPUs (AMD EPYC).", "r²SCAN relaxation of one form of the boundary, with single points of it and of the perfect crystal, in our DFT code, 3 runs (84 atoms): 249 to 595 s each on 16 vCPUs (AMD EPYC, Intel Xeon).", "r²SCAN relaxation of one form of the boundary, with single points of it and of the perfect crystal, in our DFT code (168 atoms): 406 s on 32 vCPUs (AMD EPYC).", "r²SCAN single points of the bicrystal and the perfect crystal, in our DFT code (84 atoms): 1,224 s on 16 vCPUs (Intel Xeon).", "search for the weakest cut, on the learned potential PET-MAD (84 atoms): 120 s on 16 vCPUs (AMD EPYC).", "r²SCAN relaxation and single point of the cleaved cell, in our DFT code (84 atoms): 1,981 s on 16 vCPUs (AMD EPYC).", "PBEsol relaxation of the bulk, in our DFT code (2 atoms): 26 s on 16 vCPUs (AMD EPYC).", "PBEsol single points of the bicrystal and the perfect crystal, in our DFT code (84 atoms): 29 s on one H100.", "PBEsol single point of the cleaved cell, in our DFT code (84 atoms): 22 s on one H100.", "RPBE relaxation of the bulk, in our DFT code (2 atoms): 22 s on 16 vCPUs (AMD EPYC).", "RPBE single points of the bicrystal and the perfect crystal, in our DFT code (84 atoms): 26 s on one H100.", "RPBE single point of the cleaved cell, in our DFT code (84 atoms): 37 s on one H100.", "r²SCAN single points of the bicrystal and the perfect crystal, in our DFT code, 2 runs (84 to 168 atoms): 44 to 81 s each on one H100.", "search for the perfect crystal's weakest flat cut, on the learned potential PET-MAD (50 atoms): 40 s on 8 vCPUs (AMD EPYC).", "r²SCAN relaxation and single point of the cleaved cell, in our DFT code (50 atoms): 79 s on one H100."]}